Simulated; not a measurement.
{"series": "Single impacts of an atom at 12 eV on bare Si(100), with buckled dimers (p(2×2)), along the normal, aimed at point 1 of an evenly scattered sequence", "what_changes": "the projectile", "about": "These values are gathered from the members' own records, and the series may have further members that aren't given here. A pair of members is compared in the methods that have both. The methods disagree on it if two put it in opposite orders, each by more than any stated margin, and it's otherwise too close to tell if one is within that margin. Signs are counted likewise. A percentage is null where the mean size is within the margin. Agreement between methods doesn't show that they're right.", "quantities": [{"quantity": "the greatest kinetic energy of any of the slab's atoms, in eV", "methods_and_checks": ["Each value is from one trajectory of a neutral atom into a slab at rest, by Born–Oppenheimer dynamics in VASP in the functional that is named. It hasn't been checked against measurements."], "members": [{"member": "H", "note": "Its own record lists a doubt.", "r²SCAN": 0.33}, {"member": "He", "r²SCAN": 0.84}]}, {"quantity": "the potential energy at the step with the greatest force on the projectile, in eV", "methods_and_checks": ["Single points in VASP on structures from one r²SCAN trajectory for each member, counted from the slab at rest and the projectile far away. All the methods share those structures, and what an impact leaves is partly chance, so their agreement doesn't make a jump between members a trend. No such energy has been checked against a measurement."], "members": [{"member": "H", "note": "Its own record lists a doubt.", "r²SCAN": 2.4, "r²SCAN+rVV10": 2.37, "PBEsol": 2.2, "RPBE": 2.56}, {"member": "He", "r²SCAN": 5.99, "r²SCAN+rVV10": 5.95, "PBEsol": 5.63, "RPBE": 6.19}], "agreement": {"margin": 0.2, "all methods": {"on_each_member's_sign": {"agree": 2, "disagree": 0}, "on_each_pair's_order": {"agree": 1, "disagree": 0}}, "r²SCAN+rVV10 against r²SCAN": {"on_each_member's_sign": {"agree": 2, "disagree": 0}, "on_each_pair's_order": {"agree": 1, "disagree": 0}, "mean_difference": -0.035, "mean_absolute_difference_as_percent_of_the_mean_size": 0.8, "mean_absolute_difference_in_changes_between_members_as_percent_of_their_mean_size": 0.3}, "PBEsol against r²SCAN": {"on_each_member's_sign": {"agree": 2, "disagree": 0}, "on_each_pair's_order": {"agree": 1, "disagree": 0}, "mean_difference": -0.28, "mean_absolute_difference_as_percent_of_the_mean_size": 6.7, "mean_absolute_difference_in_changes_between_members_as_percent_of_their_mean_size": 4.5}, "RPBE against r²SCAN": {"on_each_member's_sign": {"agree": 2, "disagree": 0}, "on_each_pair's_order": {"agree": 1, "disagree": 0}, "mean_difference": 0.18, "mean_absolute_difference_as_percent_of_the_mean_size": 4.3, "mean_absolute_difference_in_changes_between_members_as_percent_of_their_mean_size": 1.1}}}]}